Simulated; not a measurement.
{"property": "nucleation of a metal on a surface: a small cluster, flat against heaped", "metal": "Mo", "atoms": 5, "substrate": "Mo(110)", "series": ["Mo clusters on Mo(110), by the number of atoms", "Clusters of 5 atoms on Mo(110), by the metal", "Clusters of 5 Mo atoms, by the substrate"], "slab": "The slab was cut from the bulk crystal, and its lowest 48 atoms are held. Its cell has 96 atoms.", "method": "Plane-wave PAW DFT, with a dipole correction, a 3×3 k-mesh and 0.15 eV of Gaussian smearing, from which the energies are extrapolated to none. r²SCAN+rVV10 (cutoff 450 eV) chose the structures. RPBE (420 eV) and PBEsol (420 eV) relaxed those again wherever they give a value, with no wider search. Each of these has its own lattice constant. In the DFT code each final energy had a search for lower electronic states with collinear spins, which doesn't try every magnetic order. There is no spin–orbit, zero-point or thermal term, and no vibrations were calculated. The free atom is in each method's lowest state, which needn't be the real atom's.", "search": "The learned potentials PET-MAD-S v1.6.0 and PET-OMat-S v1.0.0 (with D3) relaxed 200 random, grown and altered starts, and any that split or came within 4.3 Å of its periodic image was dropped. r²SCAN+rVV10 at 450 eV on a 2×2 k-mesh shifted off Γ began to relax 19 of their low structures, and went on with 6, of which 3 had the full settings. A potential also chose some of the relaxations' steps, but every structure here ends on DFT's own forces (at most 0.06 eV/Å, or 0.08 in the other relaxed methods).", "definitions": "A cluster is heaped if an atom sits on top of others, or stands over 1.2 Å above one and clearly further from the slab, so an upright one counts. Any other is called flat, and can be tilted, puckered or even three-dimensional. Either may be a saddle. One under which a bond of the slab has parted counts apart, as reacted. Reactions, alloying and defects weren't searched for. But for their difference, the energies are of the lower of flat and heaped, and a positive binding is a gain.", "known_errors": "This method missed our own marks against measurements. In r²SCAN+rVV10, dimers' binding on metals had a median error of 47% (0.09 eV; always guessing the measured median gives 34%), too strong in 6 of 14, with the right sign in 10 of 11 changes over 0.1 eV. Lone atoms' binding, nearly all on metals, had a median error of 26% (0.53 eV; always guessing the measured median gives 15%), too strong in 21 of 26, with the right sign in 48 of 62 changes over 0.1 eV. Whether the flat cluster of six is the lower gave the observed wetting in 50 of 59 pairs, and wrongly said 'wets' in 9 and 'does not wet' in 0, while guessing that metals alone are wetted gets 50. No nitride, silica or passivated face was among these. A search of twice the effort from another seed, on 25 random pairs of this sort, ended over 0.1 eV lower for 8 of 129 structures and as much higher for 1 (by at most 1.2 eV, or 11% of that one's binding against free atoms). It found 6 forms that the first hadn't, and missed 3. With a denser mesh (and a metal one layer thicker) or a wider sheet, the binding per atom of 12 clusters of four against free atoms moved by at most 0.09 eV (2%). Heaped less flat moved by at most 0.11 eV (10% of its mean size), but for one case whose new search missed the lowest heap, by 2.0 eV.", "energies_eV": {"heaped less flat, for the whole cluster (positive if flat is lower)": {"r²SCAN+rVV10": 1.61, "RPBE": 1.51, "PBEsol": 1.56}, "binding per atom, against lone adatoms": {"r²SCAN+rVV10": 0.4, "RPBE": 0.34, "PBEsol": 0.45}, "binding of the last atom, against a lone adatom": {"r²SCAN+rVV10": 0.35, "RPBE": 0.31, "PBEsol": 0.42}, "energy per atom over the bulk metal": {"r²SCAN+rVV10": 0.74, "RPBE": 0.6, "PBEsol": 0.74}, "binding per atom, against free atoms": {"r²SCAN+rVV10": 5.25, "RPBE": 5.05, "PBEsol": 6.38}, "binding against two clusters, of 3 and 2 atoms": {"r²SCAN+rVV10": 0.79, "RPBE": 0.61, "PBEsol": 0.85}}, "agreement_on_the_sign": {"heaped less flat, for the whole cluster (positive if flat is lower)": "all 3 methods agree", "binding per atom, against lone adatoms": "all 3 methods agree"}, "structures_in_r²SCAN+rVV10": {"surface_cell_ang": [[10.89, -7.7], [7.26, 10.27]], "flat": {"shape": "planar", "raised_atoms": 0, "distances_between_neighbours_ang": [2.47, 2.54, 2.59, 2.72, 2.73, 3.01], "each_atom's_nearest_in_the_slab_ang": ["Mo 2.54, Mo 2.55, Mo 2.90", "Mo 2.48, Mo 2.53", "Mo 2.52, Mo 2.59", "Mo 2.40, Mo 2.45", "Mo 2.53, Mo 2.58"], "heights_over_the_clean_slab's_highest_atom_but_H_ang": [2.09, 2.03, 2.05, 1.93, 2.04], "largest_move_of_a_slab_atom_but_H_ang": 0.11, "bader_charge_e": -0.49, "atoms'_Hirshfeld_moments_muB": [0.0, 0.0, 0.0, 0.0, 0.0], "moment_of_the_cell_muB": 0.0, "work_function_eV": 4.07, "binding_within_the_cluster_lifted_off_and_frozen_eV": 7.56, "binding_of_that_frozen_cluster_to_the_slab_eV": 18.68, "distance_to_its_periodic_image_ang": 7.0, "atoms_from_its_middle_ang": ["Mo -2.59 1.43 0.06", "Mo 0.89 -0.93 0.00", "Mo -0.05 1.49 0.02", "Mo 3.60 -1.05 -0.10", "Mo -1.85 -0.93 0.02"], "nearest_slab_atoms_ang": ["Mo 2.73 -2.33 -1.94", "Mo 4.49 0.26 -1.97", "Mo 1.82 0.31 -1.94", "Mo -0.92 0.27 -2.01", "Mo 0.00 -2.29 -1.94", "Mo -3.67 0.29 -1.93", "Mo -1.85 2.85 -1.92", "Mo -2.74 -2.27 -2.00", "Mo 0.87 2.83 -1.99", "Mo 5.44 -2.31 -1.93", "Mo -4.59 2.86 -1.97"]}, "heaped": {"shape": "three-dimensional", "raised_atoms": 1, "distances_between_neighbours_ang": [2.33, 2.33, 2.54, 2.55, 3.0, 3.0, 3.01, 3.01], "each_atom's_nearest_in_the_slab_ang": ["Mo 2.41, Mo 2.62", "Mo 2.51, Mo 2.51", "Mo 2.98", "Mo 2.51, Mo 2.51", "Mo 2.41, Mo 2.63"], "heights_over_the_clean_slab's_highest_atom_but_H_ang": [1.96, 2.06, 3.21, 2.06, 1.96], "largest_move_of_a_slab_atom_but_H_ang": 0.23, "bader_charge_e": -0.18, "atoms'_Hirshfeld_moments_muB": [0.0, 0.0, 0.0, 0.0, 0.0], "moment_of_the_cell_muB": 0.0, "work_function_eV": 4.07, "binding_within_the_cluster_lifted_off_and_frozen_eV": 7.81, "binding_of_that_frozen_cluster_to_the_slab_eV": 16.83, "distance_to_its_periodic_image_ang": 8.6, "atoms_from_its_middle_ang": ["Mo -1.14 -1.61 -0.29", "Mo -1.86 1.31 -0.19", "Mo 0.00 0.00 0.96", "Mo 1.85 -1.32 -0.19", "Mo 1.14 1.61 -0.29"], "nearest_slab_atoms_ang": ["Mo 1.86 2.63 -2.35", "Mo -1.86 -2.63 -2.35", "Mo 2.74 0.01 -2.12", "Mo -0.91 2.59 -2.12", "Mo 0.90 -2.60 -2.13", "Mo -2.75 -0.01 -2.13", "Mo 0.00 0.00 -2.02", "Mo 3.62 -2.56 -2.14", "Mo -3.62 2.56 -2.14"]}}, "lone_adatom": {"binding_against_the_free_atom_eV": {"r²SCAN+rVV10": 4.85, "RPBE": 4.71, "PBEsol": 5.93}, "in_r²SCAN+rVV10": {"each_atom's_nearest_in_the_slab_ang": ["Mo 2.39, Mo 2.39"], "heights_over_the_clean_slab's_highest_atom_but_H_ang": [1.81], "largest_move_of_a_slab_atom_but_H_ang": 0.11, "bader_charge_e": -0.11, "atoms'_Hirshfeld_moments_muB": [0.0], "moment_of_the_cell_muB": 0.0, "work_function_eV": 4.47}}, "free_atom's_unpaired_electrons": {"r²SCAN+rVV10": 6.0, "RPBE": 6.0, "PBEsol": 6.0}, "bulk_metal_cohesive_energy_eV": {"r²SCAN+rVV10": 5.99, "RPBE": 5.65, "PBEsol": 7.12}, "clean_slab_in_r²SCAN+rVV10": {"work_function_eV": 4.75}, "other_runs": "Those of the lone adatom, the clean slab and the other references are in this pair's record of two atoms, and each smaller cluster's in its own.", "run_times": ["search for a cluster's structures on the learned potential PET-MAD-S v1.6.0 (101 atoms): 412 s on 8 vCPUs (Intel Xeon).", "search for a cluster's structures on the learned potential PET-OMat-S v1.0.0 (101 atoms): 499 s on 8 vCPUs (AMD EPYC).", "r²SCAN+rVV10 points of a first look at a cluster (first steps chosen on PET-MAD-S v1.6.0, corrected to them), in the DFT code, 10 runs (101 atoms): 464 to 1,114 s each on 16 vCPUs (AMD EPYC, Intel Xeon).", "r²SCAN+rVV10 points of a first look at a cluster (first steps chosen on PET-OMat-S v1.0.0, corrected to them), in the DFT code, 9 runs (101 atoms): 442 to 770 s each on 16 vCPUs (AMD EPYC, Intel Xeon).", "r²SCAN+rVV10 points that relax a cluster (first steps chosen on PET-MAD-S v1.6.0, corrected to them), in the DFT code, 5 runs (101 atoms): 178 to 724 s each on 8 vCPUs (AMD EPYC, Intel Xeon).", "r²SCAN+rVV10 points that relax a cluster (first steps chosen on PET-MAD-S v1.6.0, corrected to them), in the DFT code (101 atoms): 1,236 s on 16 vCPUs (AMD EPYC).", "r²SCAN+rVV10 points that relax a cluster, with the search for lower states (first steps chosen on PET-MAD-S v1.6.0, corrected to them), in the DFT code, 3 runs (101 atoms): 474 to 736 s each on 32 vCPUs (AMD EPYC).", "RPBE points that relax a cluster, with the search for lower states (first steps chosen on PET-MAD-S v1.6.0, corrected to them), in the DFT code, 2 runs (101 atoms): 258 to 285 s each on 32 vCPUs (AMD EPYC).", "PBEsol points that relax a cluster, with the search for lower states (first steps chosen on PET-MAD-S v1.6.0, corrected to them), in the DFT code, 2 runs (101 atoms): 338 to 475 s each on 32 vCPUs (Intel Xeon).", "r²SCAN+rVV10 single points of a cluster lifted off its slab, with the search for lower states, in the DFT code, 2 runs (5 atoms): 142 to 229 s each on 8 vCPUs (AMD EPYC)."]}